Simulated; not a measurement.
{"formula": "CmSiO4", "space_group": "I4_1/amd", "property": "orbital make-up of the electronic states", "method": {"name": "r²SCAN, with Löwdin's projections of the states", "program": "our DFT code", "known_error": "In our tests on 61 crystals, our DFT code and VASP agreed within 0.05 eV on a centre and 1 point on a share nine times in ten, but another choice of orbitals often changes a share by 10 to 60% of itself, and typically moves a centre by 0.1 eV, or by 0.3 for an early metal's d and 0.7 for a metal's p."}, "notes": ["Our DFT code projects the states on free atoms' orbitals, made orthogonal by Löwdin's method, and our own script averages over energy, so counts and shares are approximate.", "A shell's centre is the mean energy of the middle 80% of its filled states, over all its element's atoms, and its marks are the means around their 10% and 90% points. Its count includes its share of the bonds, so a formally empty shell has one too.", "What a shell has below the lowest energy that is counted, as in the 2s bands of N, O and F, is left out, so its count can be short.", "Energies are from the Fermi level, and states are counted down to −12 eV. A shell may have gaps between its marks, so its centre is a mean and needn't be a level. Weight in a distant band can pull a mark far out, and the centre too.", "In reality the 5f states of Cm are much changed by spin–orbit coupling and by correlation, which are left out, so their figures are only a rough guide.", "Densities of states are of both spins, and are converged to about 5%, except beside narrow peaks and in dips. Those at the Fermi level are averaged over about 0.1 eV, so beside a steep edge they take in its tail.", "The rest of the states lies in shells that aren't named, such as most elements' outer s, or in no orbital, as between the atoms. Most metals' empty p shells aren't projected on, so their neighbours' counts and shares take in part of that weight.", "The d shell of Cm is wide enough to take in part of the neighbours' states, so its weight in the filled states and at the Fermi level can be too high.", "The remaining notes are on the crystal's structure and ground state.", "Nearly all the compounds of Cm from which the hull is built are copies of like elements' compounds, so a missing competing phase is likelier than usual.", "A partly filled 5f shell has several states in r²SCAN, and a calculation can end in one that is up to 0.1 eV per atom above the lowest, with another gap and another ranking of the magnetic orders.", "The ground state's moments on curium are the spins alone, without the orbital moments that spin–orbit coupling brings. The real moments on curium, and their order, may be quite different, or they may vanish.", "r²SCAN can choose the wrong magnetic order in a metal."], "caution": "The crystal's structure or ground state is in some doubt; see the notes after the results.", "values": {"filled_shells": {"Cm 6d": {"electrons_per_atom": 1.3, "centre_eV": -3.24, "lower_mark_eV": -5.4, "upper_mark_eV": -1.3}, "Cm 5f": {"electrons_per_atom": 6.9, "centre_eV": -1.25, "lower_mark_eV": -2.6, "upper_mark_eV": -0.4}, "Si 3p": {"electrons_per_atom": 0.8, "centre_eV": -4.1, "lower_mark_eV": -4.8, "upper_mark_eV": -2.2}, "O 2p": {"electrons_per_atom": 4.9, "centre_eV": -2.57, "lower_mark_eV": -5.0, "upper_mark_eV": -0.7}}, "states_at_the_fermi_level_per_eV_per_atom": 0.4, "mean_states_per_eV_per_atom_in_ranges_from_the_fermi_level": {"−1.5 to 0 eV": 1.1, "−0.3 to 0 eV": 0.74, "0 to 0.3 eV": 0.5, "0 to 1.5 eV": 0.11}, "shares_at_the_fermi_level_percent": {"O 2p": 57, "Cm 5f": 39, "Cm 6d": 2, "the rest": 2}, "states_at_the_fermi_level_per_eV_per_atom_of_its_element": {"Cm 6d": 0.051, "Cm 5f": 0.94, "Si 3p": 0.01, "O 2p": 0.34}}, "structure": {"origin_choice": 2, "cell": {"a": 6.997, "c": 6.27}, "sites": [["Cm", "4a", 0, 0.75, 0.125], ["Si", "4b", 0, 0.25, 0.375], ["O", "16h", 0, 0.0718, 0.2081]], "relaxed_in": "r²SCAN", "starting_structure": "a guess, made by putting other elements into another crystal's structure, with its cell estimated from like compounds, by learned potentials and a fit to DFT's volumes"}, "ground_state": {"method": "r²SCAN", "program": "our DFT code", "energy_above_hull_meV_per_atom": 101, "magnetic_order": "ferromagnetic"}, "notes_on_the_results": {"notes": ["Within 1.5 eV of the Fermi level the density of states, per eV and atom and averaged over about 0.1 eV, is highest (1.70) at −0.80 eV. It stays above half of that from −2.73 to −0.53 eV, which reaches beyond those 1.5 eV. Within 1.5 eV of the Fermi level it is lowest (0.000) at the upper end of that range.", "The remaining notes are on the crystal's structure and ground state.", "r²SCAN puts the filled 5f levels of curium too high and the empty ones too low, which can close a gap, and then makes its magnetic order unreliable. Such salts are usually insulators, so the real crystal may well have a gap.", "Spin–orbit coupling takes the ground state's density of states at the Fermi level from 0.40 to 0.61 per eV per atom. So large a change may come from a sharp peak, and is then unreliable."]}, "run_times": {"this_property": ["Our DFT code, r²SCAN single point with density of states (12 atoms, 8×8×8 k-mesh, 14×14×14 k-mesh for the density of states, spin-polarised): 41 s on 16 vCPUs (Intel Xeon)."]}}